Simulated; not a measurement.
{"what": "One Ar atom of 25 eV hits a free monolayer of h-BN, along the normal, as an ion from a plasma would", "aimed_at": "point 2 of an evenly scattered sequence", "series": "Other records change one of the energy, the projectile, the angle, the aim and the surface.", "method": "Born–Oppenheimer dynamics on r²SCAN forces from plane-wave PAW DFT in VASP, at a cutoff of 400 eV, with the PAW files B_GW, N_GW_new and Ar_GW, the Γ point, Gaussian smearing of 0.08 eV and no dipole correction. Our script moved the atoms by velocity Verlet, with a varying time step. The slab was relaxed in r²SCAN, to forces of 0.01 eV/Å, and starts at rest, with no thermal or zero-point motion. The Ar arrives as a neutral atom with 25 eV far from the surface, and stands for an ion that has been neutralised on its way in. Atoms over 8.1 Å to the side of the first contact have a weak friction, which takes up what would have spread sideways, unless the projectile has touched them or they're off their sites. Spin-polarised states are tried as atoms come loose. They're also tried every 70 steps while a bond is broken. If a trial's state is lower, and the atom or group that gains the moment is loose, that gets the difference back as motion, having been pulled back by too high a state. Otherwise the difference is lost. Whatever comes clear of the slab is taken out of the cell, and its energy is corrected for the rest of its way by calculating it and the slab apart. The run ends 60 fs after the last atom had 1 eV or was on its way out, or at a limit of time or steps. It goes on for up to 510 fs after the hardest collision while a halogen, or a projectile heavier than He, is driven in and most of the energy is potential, since it may then rebound. If a bond has changed, or the slab has gained or lost an atom, it's then relaxed with its back held, which is a sudden quench.", "surface": "The sheet has the bulk crystal's lattice, and hangs free. The cell is B₇₅N₇₅, over 406 Å², and 0.0 Å thick.", "known_errors": "This is one trajectory, and no yield or mean. The first collision changes smoothly with the aim and the energy, but what leaves and what damage stays can change wholly with a shift of a few tenths of an Å, as a real surface's vibrations would bring. The surface is undamaged, where one under a plasma is soon disordered. The electrons stay in their ground state, so an ion's neutralisation energy and any heating of the electrons are left out. The usual cells' sizes and frictions were tested with the learned potential NEP89 and a ZBL repulsion, on 780 impacts of Ar at 25 to 75 eV on 13 surfaces, against cells of about 800 to 1,500 atoms, which for the amorphous ones were wider but no deeper. The projectile's fate was the same in 97%, and the energy that it kept differed by a mean 0.4% of the impact's. Where either cell lost an atom off its top, both lost as many in about 70%. The counts of broken bonds differed by 28% of their mean. The sheet has no substrate, which would stiffen it, and could catch or send back what passes through. This sort of impact hasn't been checked against measurements.", "depths": "Depths count down from the host's top, which is the highest atom of its own elements in the slab at rest, outside any loose molecule, and are negative above that. Bonds are judged by distance.", "first_atoms_near_the_line_of_flight_in_r²SCAN": [{"atom": "N", "depth_Å": 0.0, "off_the_line_by_Å": 0.08, "bonded_to": "3 B", "its_shortest_bond_Å": 1.44, "Bader_charge_e": -2.22}, {"atom": "B", "depth_Å": 0.0, "off_the_line_by_Å": 1.38, "bonded_to": "3 N", "its_shortest_bond_Å": 1.44, "Bader_charge_e": 2.22}, {"atom": "B", "depth_Å": 0.0, "off_the_line_by_Å": 1.43, "bonded_to": "3 N", "its_shortest_bond_Å": 1.44, "Bader_charge_e": 2.21}, {"atom": "B", "depth_Å": 0.0, "off_the_line_by_Å": 1.52, "bonded_to": "3 N", "its_shortest_bond_Å": 1.44, "Bader_charge_e": 2.22}], "outcome_in_r²SCAN": "The Ar is reflected, and keeps 2.65 eV (10.6% of its energy). Nothing else leaves within 376 fs. No bond is left broken or new.", "the_trajectory_in_r²SCAN": {"fs": 376, "steps": 180, "the_projectile's_greatest_depth_Å": -0.71, "its_closest_approaches_Å": {"B": 1.93, "N": 1.73}, "what_came_clear": [{"what": "Ar", "through": "the top", "clear_after_fs": 116, "kinetic_energy_far_away_eV": 2.65, "degrees_from_the_normal": 7, "turned_by_degrees": 173, "cost_of_the_rest_of_its_way_when_taken_out_eV": 0.04}], "greatest_kinetic_energy_of_one_of_the_slab's_atoms_eV": {"B": {"in_the_trajectory": 1.58, "from_a_head-on_collision_of_two_free_atoms": 16.76}, "N": {"in_the_trajectory": 10.92, "from_a_head-on_collision_of_two_free_atoms": 19.22}}, "where_the_energy_is_at_the_end_eV": {"the_motion_of_all_that_left": 2.65, "the_motion_of_all_that_stayed": 7.77, "potential_energy": 7.02, "taken_up_by_friction": 7.81, "lost_by_the_total's_error": -0.24}, "some_steps": {"columns": ["fs", "the projectile's depth, Å", "its kinetic energy, eV", "its nearest atom, Å", "the slab's kinetic energy, eV", "the potential energy, eV"], "rows": [[1.2, -3.37, 25.02, "N 3.37", 0.0, -0.02], [7.1, -2.72, 24.74, "N 2.73", 0.0, 0.26], [13.0, -2.08, 22.3, "N 2.12", 0.12, 2.55], [20.6, -1.41, 10.11, "N 1.73", 4.8, 10.11], [42.1, -0.76, 0.21, "B 2.25", 7.66, 17.09], [82.1, -0.97, 0.8, "N 2.19", 10.38, 13.71], [103.0, -1.6, 2.63, "N 2.95", 12.47, 9.78], [144.0, null, null, null, 11.59, 10.56], [351.3, null, null, null, 9.89, 5.52]]}}, "the_hardest_collision": {"about": "The step with the greatest force on the projectile, before anything had left. Its potential energy counts from the slab at rest and the projectile far away, and is a single point in each method on r²SCAN's structures.", "fs": 20.6, "depth_Å": -1.41, "nearest_atom": "N", "distance_Å": 1.73, "r²SCAN_force_eV_per_Å": 26.5, "the_projectile's_kinetic_energy_eV": 10.11, "potential_energy_eV": {"r²SCAN": 10.11, "r²SCAN+rVV10": 9.97, "PBEsol": 9.42, "RPBE": 10.37}, "the_methods'_spread": "0.95 eV, which is 4% of the impact's energy"}, "starting_structure": {"about": "36 atoms at and beneath the first contact, relaxed in r²SCAN. All places are in Cartesian Å, with x and y from the aim, and z from the host's top. The line of flight crosses x = y = 0 at z = 2.00.", "cell": [[18.754, -10.828, 0.0], [0.0, 21.655, 0.0], [0.0, 0.0, 14.0]], "r²SCAN_gap_on_these_k-points_eV": 5.44, "atoms": ["N -0.06 0.06 0.00", "B -0.06 -1.38 0.00", "B 1.19 0.78 0.00", "B -1.31 0.78 0.00", "N 1.19 -2.10 0.00", "N 2.44 0.06 0.00", "N -1.31 -2.10 0.00", "N 1.19 2.23 0.00", "N -2.56 0.06 0.00", "N -1.31 2.23 0.00", "B 2.44 -1.38 0.00", "B -2.56 -1.38 0.00", "B -0.06 2.95 0.00", "B 1.19 -3.55 0.00", "B 3.69 0.78 0.00", "B -1.31 -3.55 0.00", "B 2.44 2.95 0.00", "B -3.81 0.78 0.00", "B -2.56 2.95 0.00", "N 3.69 -2.10 0.00", "N -0.06 -4.27 0.00", "N 3.69 2.23 0.00", "N -3.81 -2.10 0.00", "N -0.06 4.39 0.00", "N -3.81 2.23 0.00", "N 2.44 -4.27 0.00", "N 4.94 0.06 0.00", "N -2.56 -4.27 0.00", "N 2.44 4.39 0.00", "N -5.06 0.06 0.00", "N -2.56 4.39 0.00", "B 3.69 -3.55 0.00", "B 4.94 -1.38 0.00", "B -3.81 -3.55 0.00", "B -5.06 -1.38 0.00", "B 1.19 5.11 0.00"]}, "run_times": ["r²SCAN relaxation in VASP (150 atoms): 1,069 s on 32 vCPUs (AMD EPYC).", "single points of a free atom or molecule in VASP, in several spin states (r²SCAN) (1 atoms): 32 s on 16 vCPUs (AMD EPYC).", "a leg of a r²SCAN trajectory in VASP, 2 runs (151 atoms): 5,359 to 7,288 s each on 32 vCPUs (AMD EPYC).", "single points in VASP (r²SCAN, r²SCAN+rVV10, PBEsol, RPBE), 2 runs (150 to 151 atoms): 364 to 373 s each on 32 vCPUs (Intel Xeon).", "single points of a free atom or molecule in VASP, in several spin states (r²SCAN, r²SCAN+rVV10, PBEsol, RPBE) (1 atoms): 54 s on 16 vCPUs (AMD EPYC).", "r²SCAN single point in VASP, with Bader's charges by critic2 (150 atoms): 297 s on 32 vCPUs (Intel Xeon)."]}